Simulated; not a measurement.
{"material": "Cc BiScO₃(010) on Fddd Ag₂SeO₄(011)", "family": "junctions of semiconductors and insulators", "design": {"substrate": "Ag2SeO4", "film": "BiScO3", "fit": 1}, "method": "One abrupt interface between two stoichiometric slabs in vacuum, at 0 K, with the film strained to the substrate. Indices are on the axes of each space group's standard setting. Each crystal was relaxed beforehand in r²SCAN+rVV10 in VASP. The learned potential PET-MAD ranked its faces and endings, and with D3 chose the arrangement, and but for magnetic metals and some other magnets set the film's thinning and inner displacements and each slab's far face, which DFT holds as they are. r²SCAN+rVV10 in our DFT code (PAW, 480 eV, dipole correction) relaxed up to 6 Å on each side of the interface, and the same atoms of each slab alone, for up to three pairs of endings. The values are those of the pair with the highest work of separation less the cost of its two cuts, which is the potential's less what the bare slabs gain in DFT. That pair's bare film is then compared, by its shape, with a table, made once beforehand, of the substrates that this library's calculations relaxed for the same cut of its face. Here the most like of them lies clearly above the lowest in a cell that tiles this one, of those with no more paired anions. So the film is also started from that lowest slab, strained to fit, and relaxed and run in the same way as the search's. It ends 0.11 J/m² lower, so the work of separation, the film's bare levels and the dipole are that film's. The field that carries the film's band edges to the interface in the joined cell is still fitted with the search's own film. Band edges are those of the unstrained bulk crystals in HSE06, plus any spin–orbit shift, lined up by the atoms' potentials in each slab's middle, and followed to the interface along any field there. The spin–orbit shifts of BiScO₃ are HSE06's own, on that build. They're how far the whole zone's edges move, against the mean potential, when the coupling is turned on. The spin–orbit shifts of Ag₂SeO₄ are from r²SCAN in VASP.", "check_against_measurements": {"summary": "The valence offsets were compared with published measurements on 103 pairs, whatever face was measured, and the conduction offsets on 40, many of them derived from measured gaps. They were 0.91 and 0.93 eV off (root mean square). Half of the valence offsets were within 0.38 eV, but 19 missed by over 1 eV, and the worst by 3.9 eV. Sorted afterwards, those with a face that is said to be made neutral by a partly filled plane, or with a warning of a field, did no better than predicting no change, and those with a gap of over 6 eV were about 1.2 eV off. The work and the dipole are unchecked. About a fifth of the library was added after this comparison: most of its magnets, ordered alloys and semimetals, every crystal of over 24 atoms, and those with Pr, Nd or a noble gas.", "properties": {"valence offset": {"bar": "missed, with a mean error in a change of 0.92 eV, against a bar of 0.35 and 1.76 for predicting no change", "least_change_taken_as_resolved": "0.95 eV"}, "conduction offset": {"bar": "missed, with a mean error in a change of 0.70 eV, against a bar of 0.35 and 1.42 for predicting no change", "least_change_taken_as_resolved": "0.95 eV"}}}, "known_limit": "Our DFT code often warns that a k-mesh, which is shifted off Γ, lacks the crystal's symmetry. For 107 bulk crystals with that warning, the HSE06 gaps were within 0.1 eV of VASP's. Its effect on the slabs is untested.", "warnings": ["Nothing tests how far the two crystals would react in time, or whether this interface could be grown. Other faces, endings or oxygen contents can give very different values."], "caution": "Some of these results are doubtful; see the notes after them.", "substrate": {"formula": "Ag2SeO4", "space_group": "Fddd", "lattice_lengths_A": [5.957, 10.39, 12.924], "face": "(011)", "cells_in_the_ending": 1, "outer_planes_before_relaxing": "Ag₂O₂, Se₂O₂ at 1.4 Å, O₂ at 1.7 Å, Ag₂O₂ at 2.9 Å", "on_the_relaxed_bare_face": "each element's outermost atom lies at a depth of 0.0 Å for O, 0.5 Å for Ag and 1.3 Å for Se", "hse06_gap_eV": 2.03, "r2scan_rvv10_gap_without_spin_orbit_coupling_eV": 0.72, "spin_orbit_coupling_included": true, "bare_ionisation_energy_eV": 7.1, "bare_electron_affinity_eV": 5.06}, "film": {"formula": "BiScO3", "space_group": "Cc", "lattice_lengths_A": [9.855, 5.791, 10.05], "face": "(010)", "cells_in_the_ending": 1, "outer_planes_before_relaxing": "O₄, Bi₂O₂ at 0.9 Å, Sc₄ at 1.3 Å, Bi₂O₂ at 1.7 Å", "on_the_relaxed_bare_face": "each element's outermost atom lies at a depth of 0.0 Å for Bi, 0.5 Å for O and 1.4 Å for Sc", "note": "The lattice lengths are the unstrained crystal's, and the bare levels the strained film's.", "hse06_gap_eV": 3.52, "r2scan_rvv10_gap_without_spin_orbit_coupling_eV": 3.1, "spin_orbit_coupling_included": true, "bare_ionisation_energy_eV": 6.5, "bare_electron_affinity_eV": 2.98}, "fit": "1 cell of BiScO₃(010) on 2 of Ag₂SeO₄(011), with [100] along [21-1], in 98.8 Å² and 308 atoms; the film is strained by +3.6% and +1.4% in the plane and −1.1% along its normal", "values": {"valence_offset_eV": -0.27, "conduction_offset_eV": 1.21, "work_of_separation_J_per_m2": 0.83, "shortest_distance_across_A": 2.14, "interface_dipole_eV": -0.87, "alignment": "straddling (type I), with the lower conduction edge in Ag₂SeO₄ and the higher valence edge in Ag₂SeO₄"}, "standard_errors": {}, "definitions": {"valence_offset_eV": "The film's valence edge less the substrate's.", "conduction_offset_eV": "The film's conduction edge less the substrate's.", "work_of_separation_J_per_m2": "The energy to part the interface into two relaxed slabs, with the film still strained.", "shortest_distance_across_A": "The shortest distance between an atom of the substrate and one of the film.", "interface_dipole_eV": "How far joining raises the film's levels against the substrate's, from where a common vacuum level puts them."}, "search": ["the learned potential PET-MAD, with D3's dispersion, relaxed 32 placings, and has a work of separation of 0.96 J/m² for this one, against its own bare slabs", "Ag₂SeO₄ ends, before relaxing and in one cell of its face, in Ag₂O₂, Se₂O₂ at 1.4 Å, O₂ at 1.7 Å, Ag₂O₂ at 2.9 Å", "BiScO₃ ends, before relaxing and in one cell of its face, in O₄, Bi₂O₂ at 0.9 Å, Sc₄ at 1.3 Å, Bi₂O₂ at 1.7 Å"], "other_endings": [], "bonding": "shortest distance across 2.14 Å (Sc–O, the film's atom first); contacts within 1.17 times their covalent radii and 0.7 Å of both atoms' shortest: Sc–O 4.0 per nm² at 2.14–2.30 Å, O–Ag 4.0 per nm² at 2.16–2.21 Å", "structure": {"cell_A": [[5.957, 8.291, 0.0], [-5.957, 8.291, 0.0], [0.0, 0.0, 57.6]], "symbols": "Ag Ag O O O O Se Se O O O O Ag Ag Ag Ag O O O O Se Se O O O O Ag Ag Ag Ag O O O O Se Se O O O O Ag Ag Ag Ag O O O O Se Se O O O O Ag Ag Ag Ag O O O O Se Se O O O O Ag Ag Ag Ag O O O O Se Se O O O O Ag Ag Ag Ag O O O O Se Se O O O O Ag Ag Ag Ag O O O O Se Se O O O O Ag Ag Ag Ag O O O O Se Se O O O O Ag Ag Ag Ag O O O O Se Se O O O O Ag Ag Ag Ag O O O O Se Se O O O O Ag Ag Ag Ag O O O O Se Se O O O O Ag Ag O O O O O O Bi Bi Sc Sc Sc Sc Bi Bi O O O O O O O O O O O O Bi Bi Sc Sc Sc Sc Bi Bi O O O O O O O O O O O O Bi Bi Sc Sc Sc Sc Bi Bi O O O O O O O O O O O O Bi Bi Sc Sc Sc Sc Bi Bi O O O O O O O O O O O O Bi Bi Sc Sc Sc Sc Bi Bi O O O O O O O O O O O O Bi Bi Sc Sc Sc Sc Bi Bi O O O O O O O O O O O O Bi Bi Sc Sc Sc Sc Bi Bi O O O O O O", "substrate_atoms": 168, "positions_from_the_learned_potential_A": [[-1.47, 12.79, 7.51], [-3.02, 8.64, 7.51], [0.47, 3.71, 7.0], [0.99, 7.86, 7.0], [-1.02, 9.35, 8.07], [2.48, 5.21, 8.06], [1.5, 3.87, 8.27], [-0.03, 16.31, 8.28], [-3.48, 10.84, 8.42], [-1.0, 14.98, 8.44], [0.83, 8.18, 9.7], [0.65, 4.03, 9.7], [2.88, 6.81, 9.79], [-1.41, 10.96, 9.79], [-4.45, 10.11, 10.86], [-0.02, 5.96, 10.86], [-2.43, 8.76, 11.0], [-2.04, 12.91, 11.0], [2.04, 6.1, 12.19], [-0.55, 10.24, 12.19], [-1.49, 8.87, 12.37], [2.98, 4.73, 12.37], [-0.55, 15.8, 12.54], [2.04, 3.36, 12.54], [-2.04, 13.14, 13.74], [-2.43, 9.0, 13.74], [-0.0, 11.83, 13.84], [1.49, 7.69, 13.84], [4.47, 6.81, 14.94], [-2.98, 10.95, 14.94], [0.55, 5.5, 15.04], [0.94, 1.35, 15.04], [-0.94, 11.13, 16.24], [2.43, 6.99, 16.24], [1.49, 5.62, 16.42], [-0.0, 1.47, 16.42], [2.43, 4.25, 16.59], [-0.94, 8.4, 16.59], [0.94, 1.6, 17.79], [0.55, 5.74, 17.79], [-2.98, 8.58, 17.89], [-1.49, 12.72, 17.89], [1.49, 3.55, 18.99], [0.0, 7.7, 18.99], [-2.43, 10.53, 19.09], [3.91, 6.39, 19.09], [2.04, 7.88, 20.29], [-0.55, 12.02, 20.29], [-1.49, 10.66, 20.47], [2.98, 6.51, 20.47], [-0.55, 9.29, 20.64], [2.04, 5.14, 20.64], [3.91, 6.63, 21.84], [-2.43, 10.78, 21.84], [-0.0, 13.62, 21.94], [-4.47, 9.47, 21.94], [-1.49, 8.59, 23.04], [2.98, 4.44, 23.04], [0.55, 7.28, 23.14], [0.94, 3.13, 23.14], [-0.94, 12.91, 24.34], [-3.53, 8.77, 24.34], [1.49, 7.4, 24.52], [-0.0, 3.26, 24.52], [2.43, 6.03, 24.69], [-0.94, 10.18, 24.69], [0.94, 3.38, 25.87], [0.55, 7.53, 25.88], [-2.89, 10.58, 25.93], [-1.49, 14.5, 26.05], [1.24, 5.4, 27.09], [-0.14, 1.17, 27.01], [-2.59, 12.64, 27.3], [3.83, 8.15, 27.41], [-3.79, 9.5, 27.91], [-0.85, 13.92, 28.89], [-1.8, 12.58, 28.76], [-3.2, 8.0, 28.29], [-0.92, 11.18, 28.77], [1.84, 6.98, 28.89], [-2.46, 7.94, 29.75], [2.96, 4.31, 29.94], [5.81, 8.1, 29.63], [-4.15, 10.71, 29.88], [-1.47, 4.5, 7.51], [2.94, 8.64, 7.51], [0.47, 12.0, 7.0], [-4.97, 7.86, 7.0], [4.94, 9.35, 8.07], [-3.48, 5.21, 8.06], [1.5, 12.16, 8.27], [-0.03, 8.02, 8.28], [2.47, 10.84, 8.42], [-1.0, 6.69, 8.44], [-5.12, 8.18, 9.7], [0.65, 12.32, 9.7], [-3.08, 6.81, 9.79], [-1.41, 2.66, 9.79], [1.51, 10.11, 10.86], [-0.02, 14.25, 10.86], [3.53, 8.76, 11.0], [-2.04, 4.62, 11.0], [-3.91, 6.1, 12.19], [-0.55, 1.95, 12.19], [4.47, 8.87, 12.37], [-2.98, 4.73, 12.37], [-0.55, 7.51, 12.54], [2.04, 11.65, 12.54], [-2.04, 4.85, 13.74], [3.53, 9.0, 13.74], [-0.0, 3.54, 13.84], [-4.47, 7.69, 13.84], [-1.49, 6.81, 14.94], [2.98, 10.95, 14.94], [0.55, 13.79, 15.04], [0.94, 9.64, 15.04], [-0.94, 2.84, 16.24], [-3.53, 6.99, 16.24], [1.49, 13.91, 16.42], [-0.0, 9.77, 16.42], [2.43, 12.54, 16.59], [5.02, 8.4, 16.59], [0.94, 9.89, 17.79], [0.55, 14.03, 17.79], [2.98, 8.58, 17.89], [-1.49, 4.43, 17.89], [1.49, 11.84, 18.99], [0.0, 15.99, 18.99], [3.53, 10.53, 19.09], [-2.04, 6.39, 19.09], [-3.91, 7.88, 20.29], [-0.55, 3.73, 20.29], [-1.49, 2.36, 20.47], [-2.98, 6.51, 20.47], [-0.55, 1.0, 20.64], [2.04, 13.43, 20.64], [-2.04, 6.63, 21.84], [3.53, 10.78, 21.84], [-0.0, 5.32, 21.94], [1.49, 9.47, 21.94], [4.47, 8.59, 23.04], [-2.98, 4.44, 23.04], [0.55, 15.57, 23.14], [0.94, 11.42, 23.14], [-0.94, 4.62, 24.34], [2.43, 8.77, 24.34], [-4.47, 7.4, 24.52], [0.0, 11.55, 24.52], [-3.53, 6.03, 24.69], [-0.94, 1.89, 24.69], [0.95, 11.59, 25.9], [0.47, 15.83, 25.82], [3.06, 10.45, 26.06], [-1.51, 5.79, 26.15], [1.2, 13.41, 27.15], [-0.39, 9.45, 27.1], [-2.58, 3.76, 28.06], [-2.06, 7.71, 27.13], [1.74, 9.61, 28.27], [-0.63, 5.52, 28.64], [-1.22, 4.01, 28.96], [2.74, 8.34, 28.64], [-0.11, 2.85, 28.58], [-4.46, 6.94, 28.33], [3.6, 8.69, 30.04], [-1.4, 3.87, 30.62], [-0.14, 7.83, 29.63], [1.31, 11.57, 29.5], [-1.62, 3.92, 50.6], [1.73, 8.12, 50.56], [1.46, 4.96, 50.21], [4.96, 9.15, 50.27], [-3.14, 10.52, 49.66], [-3.19, 6.58, 49.4], [-0.17, 2.7, 49.79], [0.5, 6.74, 49.74], [-2.92, 8.69, 49.02], [-2.75, 4.55, 49.18], [2.93, 4.18, 49.13], [3.31, 8.51, 49.41], [0.49, 14.86, 48.97], [0.23, 10.67, 48.86], [3.72, 6.34, 48.9], [2.63, 10.5, 48.81], [-1.16, 8.85, 48.08], [1.24, 12.79, 48.39], [-4.65, 8.45, 48.04], [-1.28, 11.98, 47.94], [1.45, 7.59, 47.82], [-1.43, 3.96, 47.71], [4.16, 8.71, 47.4], [1.9, 4.55, 47.43], [-0.07, 14.68, 46.84], [0.73, 10.48, 46.76], [3.07, 6.47, 46.89], [3.19, 10.56, 46.75], [0.07, 12.65, 46.46], [0.04, 8.43, 46.44], [0.08, 0.22, 46.39], [0.14, 4.36, 46.34], [-2.75, 10.67, 46.06], [-3.02, 6.43, 45.98], [0.57, 2.27, 46.0], [-0.47, 6.41, 45.98], [1.76, 13.03, 45.2], [-1.52, 9.05, 45.17], [-1.55, 12.3, 45.17], [-4.27, 7.96, 45.13], [-1.28, 3.82, 44.79], [1.42, 8.15, 44.76], [1.46, 4.89, 44.76], [4.75, 8.88, 44.73], [-3.38, 10.59, 43.91], [-2.38, 6.44, 43.91], [-0.04, 2.27, 43.91], [0.25, 6.49, 43.9], [-2.88, 8.52, 43.56], [-2.88, 4.37, 43.54], [3.08, 4.37, 43.53], [3.08, 8.52, 43.51], [0.26, 14.79, 43.17], [-0.05, 10.56, 43.16], [3.58, 6.44, 43.16], [2.59, 10.59, 43.16], [-1.22, 8.88, 42.33], [1.46, 13.19, 42.31], [-4.53, 8.16, 42.31], [-1.29, 12.1, 42.27], [1.7, 7.97, 41.93], [-1.56, 4.01, 41.89], [4.44, 9.04, 41.89], [1.77, 4.73, 41.87], [-0.4, 14.74, 41.05], [0.6, 10.58, 41.05], [2.94, 6.41, 41.04], [3.23, 10.64, 41.04], [0.1, 12.67, 40.7], [0.1, 8.51, 40.68], [0.1, 0.22, 40.66], [0.1, 4.38, 40.64], [-2.72, 10.65, 40.31], [-3.03, 6.41, 40.3], [0.6, 2.29, 40.29], [-0.39, 6.45, 40.29], [1.76, 13.03, 39.47], [-1.52, 9.05, 39.44], [-1.55, 12.3, 39.44], [-4.27, 7.96, 39.41], [-1.28, 3.82, 39.06], [1.42, 8.15, 39.03], [1.46, 4.89, 39.03], [4.75, 8.88, 39.0], [-3.38, 10.59, 38.18], [-2.38, 6.44, 38.18], [-0.04, 2.27, 38.18], [0.25, 6.49, 38.17], [-2.88, 8.52, 37.84], [-2.88, 4.37, 37.81], [3.08, 4.37, 37.8], [3.08, 8.52, 37.78], [0.26, 14.79, 37.44], [-0.05, 10.56, 37.43], [3.58, 6.44, 37.43], [2.59, 10.59, 37.43], [-1.22, 8.88, 36.6], [1.46, 13.19, 36.58], [-4.53, 8.16, 36.58], [-1.29, 12.1, 36.54], [1.69, 7.97, 36.24], [-1.46, 3.94, 36.24], [4.46, 9.06, 36.15], [1.81, 4.67, 36.09], [-0.45, 14.76, 35.35], [0.53, 10.59, 35.29], [2.99, 6.38, 35.32], [3.3, 10.65, 35.29], [0.05, 12.72, 35.01], [0.13, 8.48, 35.01], [0.1, 0.19, 34.86], [0.07, 4.34, 34.86], [-2.84, 10.65, 34.69], [-2.8, 6.77, 34.44], [0.73, 2.24, 34.58], [-0.08, 6.4, 34.5], [1.43, 13.12, 33.45], [-1.73, 8.72, 33.94], [-1.81, 12.54, 34.0], [-4.31, 7.97, 33.61], [-1.43, 3.74, 33.5], [1.3, 8.46, 33.26], [1.23, 4.5, 32.98], [4.72, 8.94, 33.21], [-3.14, 10.65, 32.55], [-2.34, 6.45, 32.41], [0.24, 2.32, 32.41], [0.54, 6.49, 32.37], [-2.8, 8.59, 31.89], [-2.85, 4.31, 32.11], [-2.71, 12.76, 32.15], [3.07, 8.63, 32.17], [0.43, 14.23, 31.77], [0.17, 10.54, 32.42], [2.81, 6.54, 32.14], [2.28, 10.59, 31.86], [-0.83, 9.15, 31.26], [1.89, 13.33, 30.66], [-4.67, 8.92, 31.1], [-0.76, 12.49, 31.48]], "relaxed_positions_A": [[-1.47, 12.79, 7.51], [-3.02, 8.64, 7.51], [0.47, 3.71, 7.0], [0.99, 7.86, 7.0], [-1.02, 9.35, 8.07], [2.48, 5.21, 8.06], [1.5, 3.87, 8.27], [-0.03, 16.31, 8.28], [-3.48, 10.84, 8.42], [-1.0, 14.98, 8.44], [0.83, 8.18, 9.7], [0.65, 4.03, 9.7], [2.88, 6.81, 9.79], [-1.41, 10.96, 9.79], [-4.45, 10.11, 10.86], [-0.02, 5.96, 10.86], [-2.43, 8.76, 11.0], [-2.04, 12.91, 11.0], [2.04, 6.1, 12.19], [-0.55, 10.24, 12.19], [-1.49, 8.87, 12.37], [2.98, 4.73, 12.37], [-0.55, 15.8, 12.54], [2.04, 3.36, 12.54], [-2.04, 13.14, 13.74], [-2.43, 9.0, 13.74], [0.0, 11.83, 13.84], [1.49, 7.69, 13.84], [4.47, 6.81, 14.94], [-2.98, 10.95, 14.94], [0.55, 5.5, 15.04], [0.94, 1.35, 15.04], [-0.94, 11.13, 16.24], [2.43, 6.99, 16.24], [1.49, 5.62, 16.42], [0.0, 1.47, 16.42], [2.43, 4.25, 16.59], [-0.94, 8.4, 16.59], [0.94, 1.6, 17.79], [0.55, 5.74, 17.79], [-2.98, 8.58, 17.89], [-1.49, 12.72, 17.89], [1.49, 3.55, 18.99], [0.0, 7.7, 18.99], [-2.43, 10.53, 19.09], [3.91, 6.39, 19.09], [2.04, 7.88, 20.29], [-0.55, 12.02, 20.29], [-1.49, 10.66, 20.47], [2.98, 6.51, 20.47], [-0.55, 9.29, 20.64], [2.04, 5.14, 20.64], [3.91, 6.63, 21.84], [-2.43, 10.78, 21.84], [0.0, 13.62, 21.94], [-4.47, 9.47, 21.94], [-1.49, 8.59, 23.04], [2.98, 4.44, 23.04], [0.55, 7.28, 23.14], [0.94, 3.13, 23.14], [-0.94, 12.91, 24.34], [-3.53, 8.77, 24.34], [1.49, 7.4, 24.52], [0.0, 3.26, 24.52], [2.43, 6.03, 24.69], [-0.94, 10.18, 24.69], [0.95, 3.38, 25.86], [0.55, 7.53, 25.87], [-2.88, 10.57, 25.96], [-1.47, 14.5, 26.05], [1.24, 5.39, 27.1], [-0.12, 1.18, 27.05], [-2.57, 12.66, 27.26], [3.87, 8.12, 27.4], [-3.77, 9.52, 27.92], [-0.86, 13.93, 28.87], [-1.8, 12.6, 28.74], [-3.19, 7.99, 28.27], [-0.94, 11.18, 28.74], [1.8, 7.02, 28.8], [-2.43, 7.92, 29.72], [2.94, 4.33, 29.9], [5.81, 8.09, 29.66], [-4.12, 10.71, 29.89], [-1.47, 4.5, 7.51], [2.94, 8.64, 7.51], [0.47, 12.0, 7.0], [-4.97, 7.86, 7.0], [4.94, 9.35, 8.07], [-3.48, 5.21, 8.06], [1.5, 12.16, 8.27], [-0.03, 8.02, 8.28], [2.47, 10.84, 8.42], [-1.0, 6.69, 8.44], [-5.12, 8.18, 9.7], [0.65, 12.32, 9.7], [-3.08, 6.81, 9.79], [-1.41, 2.66, 9.79], [1.51, 10.11, 10.86], [-0.02, 14.25, 10.86], [3.53, 8.76, 11.0], [-2.04, 4.62, 11.0], [-3.91, 6.1, 12.19], [-0.55, 1.95, 12.19], [4.47, 8.87, 12.37], [-2.98, 4.73, 12.37], [-0.55, 7.51, 12.54], [2.04, 11.65, 12.54], [-2.04, 4.85, 13.74], [3.53, 9.0, 13.74], [0.0, 3.54, 13.84], [-4.47, 7.69, 13.84], [-1.49, 6.81, 14.94], [2.98, 10.95, 14.94], [0.55, 13.79, 15.04], [0.94, 9.64, 15.04], [-0.94, 2.84, 16.24], [-3.53, 6.99, 16.24], [1.49, 13.91, 16.42], [0.0, 9.77, 16.42], [2.43, 12.54, 16.59], [5.02, 8.4, 16.59], [0.94, 9.89, 17.79], [0.55, 14.03, 17.79], [2.98, 8.58, 17.89], [-1.49, 4.43, 17.89], [1.49, 11.84, 18.99], [0.0, 15.99, 18.99], [3.53, 10.53, 19.09], [-2.04, 6.39, 19.09], [-3.91, 7.88, 20.29], [-0.55, 3.73, 20.29], [-1.49, 2.36, 20.47], [-2.98, 6.51, 20.47], [-0.55, 1.0, 20.64], [2.04, 13.43, 20.64], [-2.04, 6.63, 21.84], [3.53, 10.78, 21.84], [0.0, 5.32, 21.94], [1.49, 9.47, 21.94], [4.47, 8.59, 23.04], [-2.98, 4.44, 23.04], [0.55, 15.57, 23.14], [0.94, 11.42, 23.14], [-0.94, 4.62, 24.34], [2.43, 8.77, 24.34], [-4.47, 7.4, 24.52], [0.0, 11.55, 24.52], [-3.53, 6.03, 24.69], [-0.94, 1.89, 24.69], [0.96, 11.61, 25.88], [0.47, 15.85, 25.81], [3.09, 10.49, 26.08], [-1.52, 5.76, 26.17], [1.17, 13.39, 27.19], [-0.4, 9.43, 27.13], [-2.58, 3.8, 28.04], [-2.09, 7.72, 27.07], [1.8, 9.65, 28.16], [-0.63, 5.56, 28.61], [-1.22, 4.06, 28.94], [2.75, 8.35, 28.59], [-0.1, 2.9, 28.56], [-4.47, 6.96, 28.3], [3.57, 8.67, 30.01], [-1.41, 3.93, 30.59], [-0.07, 7.91, 29.68], [1.32, 11.53, 29.51], [-1.62, 3.9, 50.6], [1.73, 8.1, 50.55], [1.46, 4.95, 50.21], [4.95, 9.13, 50.26], [-3.14, 10.51, 49.65], [-3.19, 6.57, 49.4], [-0.18, 2.68, 49.78], [0.5, 6.72, 49.73], [-2.92, 8.67, 49.02], [-2.76, 4.54, 49.18], [2.93, 4.17, 49.12], [3.31, 8.5, 49.41], [0.49, 14.85, 48.96], [0.22, 10.65, 48.85], [3.72, 6.32, 48.9], [2.63, 10.48, 48.81], [-1.17, 8.84, 48.08], [1.24, 12.77, 48.39], [-4.65, 8.43, 48.03], [-1.28, 11.97, 47.93], [1.45, 7.57, 47.81], [-1.44, 3.95, 47.7], [4.16, 8.69, 47.39], [1.9, 4.53, 47.43], [-0.08, 14.67, 46.83], [0.73, 10.47, 46.75], [3.06, 6.45, 46.88], [3.19, 10.54, 46.74], [0.07, 12.63, 46.45], [0.03, 8.42, 46.43], [0.08, 0.21, 46.38], [0.14, 4.35, 46.34], [-2.75, 10.66, 46.05], [-3.03, 6.41, 45.97], [0.56, 2.26, 46.0], [-0.48, 6.4, 45.98], [1.76, 13.01, 45.19], [-1.52, 9.03, 45.17], [-1.56, 12.29, 45.17], [-4.27, 7.94, 45.13], [-1.29, 3.81, 44.79], [1.42, 8.14, 44.75], [1.45, 4.88, 44.75], [4.74, 8.87, 44.73], [-3.38, 10.58, 43.91], [-2.38, 6.42, 43.91], [-0.05, 2.25, 43.9], [0.24, 6.48, 43.9], [-2.88, 8.51, 43.56], [-2.89, 4.35, 43.54], [3.07, 4.36, 43.52], [3.08, 8.51, 43.5], [0.25, 14.78, 43.17], [-0.05, 10.54, 43.16], [3.57, 6.42, 43.15], [2.58, 10.58, 43.15], [-1.22, 8.87, 42.33], [1.46, 13.18, 42.3], [-4.54, 8.14, 42.3], [-1.3, 12.09, 42.26], [1.69, 7.95, 41.92], [-1.56, 3.99, 41.89], [4.43, 9.03, 41.89], [1.76, 4.72, 41.86], [-0.4, 14.72, 41.04], [0.6, 10.57, 41.04], [2.93, 6.4, 41.04], [3.22, 10.62, 41.03], [0.1, 12.65, 40.69], [0.09, 8.5, 40.67], [0.09, 0.21, 40.66], [0.1, 4.36, 40.64], [-2.73, 10.63, 40.3], [-3.03, 6.4, 40.29], [0.59, 2.28, 40.29], [-0.4, 6.43, 40.29], [1.76, 13.01, 39.46], [-1.52, 9.03, 39.44], [-1.56, 12.29, 39.44], [-4.27, 7.94, 39.4], [-1.29, 3.81, 39.06], [1.42, 8.14, 39.02], [1.45, 4.88, 39.02], [4.74, 8.87, 39.0], [-3.38, 10.58, 38.18], [-2.38, 6.42, 38.18], [-0.05, 2.25, 38.17], [0.24, 6.48, 38.17], [-2.88, 8.51, 37.83], [-2.89, 4.35, 37.81], [3.07, 4.36, 37.79], [3.08, 8.51, 37.77], [0.25, 14.78, 37.44], [-0.05, 10.54, 37.43], [3.57, 6.42, 37.42], [2.58, 10.58, 37.42], [-1.22, 8.87, 36.6], [1.46, 13.18, 36.57], [-4.54, 8.14, 36.58], [-1.3, 12.09, 36.54], [1.71, 7.97, 36.21], [-1.48, 3.93, 36.21], [4.45, 9.04, 36.13], [1.82, 4.64, 36.05], [-0.46, 14.74, 35.34], [0.52, 10.58, 35.28], [3.0, 6.36, 35.32], [3.28, 10.63, 35.3], [0.06, 12.71, 35.01], [0.13, 8.47, 35.01], [0.08, 0.16, 34.86], [0.05, 4.33, 34.86], [-2.86, 10.66, 34.68], [-2.79, 6.79, 34.44], [0.71, 2.23, 34.56], [-0.09, 6.39, 34.49], [1.42, 13.1, 33.43], [-1.74, 8.71, 33.94], [-1.8, 12.55, 33.98], [-4.34, 7.95, 33.59], [-1.42, 3.73, 33.46], [1.27, 8.46, 33.24], [1.23, 4.49, 32.97], [4.69, 8.93, 33.21], [-3.13, 10.65, 32.55], [-2.35, 6.45, 32.41], [0.21, 2.31, 32.41], [0.52, 6.46, 32.37], [-2.8, 8.59, 31.89], [-2.86, 4.32, 32.11], [-2.71, 12.75, 32.15], [3.04, 8.62, 32.17], [0.42, 14.21, 31.77], [0.16, 10.54, 32.43], [2.79, 6.53, 32.13], [2.27, 10.58, 31.84], [-0.87, 9.18, 31.24], [1.88, 13.34, 30.64], [-4.65, 8.92, 31.07], [-0.76, 12.48, 31.45]], "largest_force_eV_per_A": 0.079}, "notes_on_the_results": {"warnings": ["In the slab of BiScO₃, the elements' potentials have shifted from the bulk's by amounts that differ by 0.29 eV, and their mean places its edges.", "The joined cell has rearranged, moving an atom of O in Ag₂SeO₄ by 1.3 Å, and another search could end elsewhere.", "Alone, the slab of BiScO₃ has rearranged, moving an atom of Bi by 1.7 Å. Its bare levels are that slab's, and the work is measured against it.", "The joined cell is the search's own, and wasn't started again from the lower bare film, so it may not be the lowest. A lower one would have a higher work, and could have another line-up and dipole.", "The comparison with measurements had each search's own bare slabs and joined cell, so it doesn't test a work that is found this way.", "The comparison with measurements had no search of the whole zone, and took every spin–orbit shift from r²SCAN, so it doesn't test how the edges of BiScO₃ are found here."]}, "run_times": ["structure search with the learned potential PET-MAD and D3 (308 atoms): 1,639 s on 16 vCPUs (AMD EPYC).", "r²SCAN+rVV10 potentials and edges of a bulk crystal in our DFT code, 2 runs (14 to 20 atoms): 7 to 12 s each on 16 vCPUs (AMD EPYC).", "HSE06 band edges of a bulk crystal in our DFT code (14 atoms): 20 s on 16 vCPUs (AMD EPYC).", "HSE06 band edges of a bulk crystal in our DFT code (20 atoms): 8 s on 60 vCPUs (AMD EPYC).", "r²SCAN+rVV10 relaxation of a slab in our DFT code, 3 runs (140 to 308 atoms): 205 to 2,745 s each on 16 vCPUs (Intel Xeon).", "r²SCAN+rVV10 single point of a slab in our DFT code, 3 runs (140 to 308 atoms): 128 to 422 s each on 16 vCPUs (Intel Xeon).", "r²SCAN+rVV10 relaxation of the film that starts from the table's slab in our DFT code (140 atoms): 420 s on 16 vCPUs (Intel Xeon).", "r²SCAN+rVV10 single point of the film that starts from the table's slab in our DFT code (140 atoms): 65 s on 16 vCPUs (Intel Xeon).", "HSE06 band edges of Ag₂SeO₄, at listed points and over the zone, in our DFT code (14 atoms): 23 s on 16 vCPUs (AMD EPYC).", "HSE06 band edges of BiScO₃, at listed points and over the zone, in our DFT code (20 atoms): 48 s on 16 vCPUs (Intel Xeon).", "HSE06 band edges of BiScO₃ over the zone, without and with spin–orbit coupling, each started from r²SCAN, in our DFT code (20 atoms): 552 s on 16 vCPUs (Intel Xeon)."]}